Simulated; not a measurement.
{"series": "Adsorption of NHx on α-cristobalite SiO₂(101) with 4.9 Si–CH₃ per nm²", "what_changes": "the number of H", "about": "These values are gathered from the members' own records, and the series may have further members that aren't given here. A pair of members is compared in the methods that have both. The methods disagree on it if two put it in opposite orders, each by more than any stated margin, and it's otherwise too close to tell if one is within that margin. Signs are counted likewise. A percentage is null where the mean size is within the margin. Agreement between methods doesn't show that they're right.", "quantities": [{"quantity": "adsorption energy, in eV", "methods_and_checks": ["Plane-wave PAW DFT, with one adsorbate in a periodic slab's cell. A learned potential proposed the poses, r²SCAN+rVV10 relaxed the best, and the other functionals took its lowest structure, which they relaxed again on metals and left as it was elsewhere, so another form may be lower in them. Each value is for the lowest structure found in which the adsorbate stays whole, counted from the clean slab and the free adsorbate, and is negative for binding. A member that reacted in every start, or in effect in its lowest structure, is missing. Reactions weren't searched for and no barrier was calculated, so a member with no remark on a lower product may be only metastable too. Members can also differ in their cell, as each one's coverage shows, and unlike surfaces in their slab's thickness and in how fully they're ended."], "members": [{"member": "N", "note": "0.6 per nm²; no bond to the surface; the search also met a lower product of a reaction, at -3.69 eV in r²SCAN+rVV10; its class is unchecked against measurements", "r²SCAN+rVV10": -0.11, "rev-vdW-DF2": -0.1, "RPBE-D3": -0.08, "HSE06-D3": -0.06, "ωB97M-V": -0.1}, {"member": "NH2", "note": "0.6 per nm²; no bond to the surface; its class is unchecked against measurements", "r²SCAN+rVV10": -0.29, "rev-vdW-DF2": -0.23, "RPBE-D3": -0.28, "HSE06-D3": -0.25, "ωB97M-V": -0.28}, {"member": "NH3", "note": "0.6 per nm²; no bond to the surface; its class is unchecked against measurements", "r²SCAN+rVV10": -0.27, "rev-vdW-DF2": -0.21, "RPBE-D3": -0.27, "HSE06-D3": -0.24, "ωB97M-V": -0.28}], "agreement": {"margin": 0.05, "all methods": {"on_each_member's_sign": {"agree": 3, "disagree": 0}, "on_each_pair's_order": {"agree": 2, "disagree": 0, "too_close_to_tell": 1}}, "rev-vdW-DF2 against r²SCAN+rVV10": {"on_each_member's_sign": {"agree": 3, "disagree": 0}, "on_each_pair's_order": {"agree": 2, "disagree": 0, "too_close_to_tell": 1}, "mean_difference": 0.0433, "mean_absolute_difference_as_percent_of_the_mean_size": 19.4, "mean_absolute_difference_in_changes_between_members_as_percent_of_their_mean_size": 27.8}, "RPBE-D3 against r²SCAN+rVV10": {"on_each_member's_sign": {"agree": 3, "disagree": 0}, "on_each_pair's_order": {"agree": 2, "disagree": 0, "too_close_to_tell": 1}, "mean_difference": 0.0133, "mean_absolute_difference_as_percent_of_the_mean_size": 6.0, "mean_absolute_difference_in_changes_between_members_as_percent_of_their_mean_size": 16.7}, "HSE06-D3 against r²SCAN+rVV10": {"on_each_member's_sign": {"agree": 3, "disagree": 0}, "on_each_pair's_order": {"agree": 2, "disagree": 0, "too_close_to_tell": 1}, "mean_difference": 0.04, "mean_absolute_difference_as_percent_of_the_mean_size": 17.9, "mean_absolute_difference_in_changes_between_members_as_percent_of_their_mean_size": 11.1}, "ωB97M-V against r²SCAN+rVV10": {"on_each_member's_sign": {"agree": 3, "disagree": 0}, "on_each_pair's_order": {"agree": 2, "disagree": 0, "too_close_to_tell": 1}, "mean_difference": 0.00333, "mean_absolute_difference_as_percent_of_the_mean_size": 4.5, "mean_absolute_difference_in_changes_between_members_as_percent_of_their_mean_size": 11.1}}}]}